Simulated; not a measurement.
{"material": "I-42d CuBSe₂(103) on C2/c Ta₂O₅(100)", "family": "junctions of semiconductors and insulators", "design": {"substrate": "Ta2O5", "film": "CuBSe2", "fit": 1}, "method": "One abrupt interface between two stoichiometric slabs in vacuum, at 0 K, with the film strained to the substrate. Indices are on the axes of each space group's standard setting. Each crystal was relaxed beforehand in r²SCAN+rVV10 in VASP. The learned potential PET-MAD ranked its faces and endings, and with D3 chose the arrangement, and but for magnetic metals and some other magnets set the film's thinning and inner displacements and each slab's far face, which DFT holds as they are. r²SCAN+rVV10 in our DFT code (PAW, 480 eV, dipole correction) relaxed up to 6 Å on each side of the interface, and the same atoms of each slab alone, for up to three pairs of endings. The values are those of the pair with the highest work of separation less the cost of its two cuts, which is the potential's less what the bare slabs gain in DFT. Band edges are those of the unstrained bulk crystals in HSE06, plus any spin–orbit shift from r²SCAN in VASP, lined up by the atoms' potentials in each slab's middle, and followed to the interface along any field there.", "check_against_measurements": {"summary": "The valence offsets were compared with published measurements on 103 pairs, whatever face was measured, and the conduction offsets on 40, many of them derived from measured gaps. They were 0.91 and 0.93 eV off (root mean square). Half of the valence offsets were within 0.38 eV, but 19 missed by over 1 eV, and the worst by 3.9 eV. Sorted afterwards, those with a face that is said to be made neutral by a partly filled plane, or with a warning of a field, did no better than predicting no change, and those with a gap of over 6 eV were about 1.2 eV off. The work and the dipole are unchecked. About a fifth of the library was added after this comparison: most of its magnets, ordered alloys and semimetals, every crystal of over 24 atoms, and those with Pr, Nd or a noble gas.", "properties": {"valence offset": {"bar": "missed, with a mean error in a change of 0.92 eV, against a bar of 0.35 and 1.76 for predicting no change", "least_change_taken_as_resolved": "0.95 eV"}, "conduction offset": {"bar": "missed, with a mean error in a change of 0.70 eV, against a bar of 0.35 and 1.42 for predicting no change", "least_change_taken_as_resolved": "0.95 eV"}}}, "known_limit": "Our DFT code often warns that a k-mesh, which is shifted off Γ, lacks the crystal's symmetry. For 107 bulk crystals with that warning, the HSE06 gaps were within 0.1 eV of VASP's. Its effect on the slabs is untested.", "warnings": ["This is the B form of Ta₂O₅, which is made under pressure, and not the form of usual films.", "Nothing tests how far the two crystals would react in time, or whether this interface could be grown. Other faces, endings or oxygen contents can give very different values."], "caution": "Some of these results are doubtful; see the notes after them.", "substrate": {"formula": "Ta2O5", "space_group": "C2/c", "lattice_lengths_A": [12.798, 4.838, 5.511], "face": "(100)", "cells_in_the_ending": 1, "outer_planes_before_relaxing": "O₂, Ta₂ at 0.8 Å, O₂ at 1.2 Å, O₂ at 2.5 Å", "on_the_relaxed_bare_face": "each element's outermost atom lies at a depth of 0.0 Å for O and 0.9 Å for Ta", "hse06_gap_eV": 4.69, "r2scan_rvv10_gap_without_spin_orbit_coupling_eV": 3.68, "spin_orbit_coupling_included": true, "bare_ionisation_energy_eV": 8.83, "bare_electron_affinity_eV": 4.14}, "film": {"formula": "CuBSe2", "space_group": "I-42d", "lattice_lengths_A": [5.273, 5.273, 9.643], "face": "(103)", "cells_in_the_ending": 1, "outer_planes_before_relaxing": "Se, B at 0.5 Å, Se at 0.8 Å, B at 1.2 Å", "on_the_relaxed_bare_face": "each element's outermost atom lies at a depth of 0.0 Å for Se, 1.0 Å for B and 1.7 Å for Cu", "note": "The lattice lengths are the unstrained crystal's, and the bare levels the strained film's.", "hse06_gap_eV": 2.34, "r2scan_rvv10_gap_without_spin_orbit_coupling_eV": 1.66, "spin_orbit_coupling_included": true, "bare_ionisation_energy_eV": 6.07, "bare_electron_affinity_eV": 3.72}, "fit": "2 cells of CuBSe₂(103) on 4 of Ta₂O₅(100), with [010] along [001], in 106.6 Å² and 280 atoms; the film is strained by +4.5% and +4.5% in the plane and −3.1% along its normal", "values": {"valence_offset_eV": 3.43, "conduction_offset_eV": 1.09, "work_of_separation_J_per_m2": 0.78, "shortest_distance_across_A": 1.33, "interface_dipole_eV": 0.67, "alignment": "staggered (type II), with the lower conduction edge in Ta₂O₅ and the higher valence edge in CuBSe₂"}, "standard_errors": {}, "definitions": {"valence_offset_eV": "The film's valence edge less the substrate's.", "conduction_offset_eV": "The film's conduction edge less the substrate's.", "work_of_separation_J_per_m2": "The energy to part the interface into two relaxed slabs, with the film still strained.", "shortest_distance_across_A": "The shortest distance between an atom of the substrate and one of the film.", "interface_dipole_eV": "How far joining raises the film's levels against the substrate's, from where a common vacuum level puts them."}, "search": ["the learned potential PET-MAD, with D3's dispersion, relaxed 32 placings of 2 pairs of endings, and has a work of separation of 0.79 J/m² for this one", "Ta₂O₅ ends, before relaxing and in one cell of its face, in O₂, Ta₂ at 0.8 Å, O₂ at 1.2 Å, O₂ at 2.5 Å", "CuBSe₂ ends, before relaxing and in one cell of its face, in Se, B at 0.5 Å, Se at 0.8 Å, B at 1.2 Å"], "other_endings": ["in the same DFT with CuBSe₂ ending in Cu, Se at 0.3 Å, CuSe at 0.8 Å, B at 1.4 Å, which ranks 0.18 J/m² behind: valence offset +3.36 eV, conduction offset +1.02 eV, dipole +0.18 eV and work of separation 0.60 J/m², with a bare ionisation energy of 5.64 eV for CuBSe₂ and Cu–O nearest across (its joined cell's furthest atom, of B, moved 0.62 Å)"], "bonding": "shortest distance across 1.33 Å (B–O, the film's atom first); contacts within 1.17 times their covalent radii and 0.7 Å of both atoms' shortest: B–O 1.9 per nm² at 1.33–1.34 Å, Se–Ta 3.8 per nm² at 2.60–3.01 Å", "structure": {"cell_A": [[0.0, 5.511, 0.0], [-19.351, 0.0, 0.0], [0.0, 0.0, 50.4]], "symbols": "O O Ta Ta O O O O O O Ta Ta O O O O Ta Ta O O O O O O Ta Ta O O O O Ta Ta O O O O O O Ta Ta O O O O Ta Ta O O O O O O Ta Ta O O O O Ta Ta O O O O O O Ta Ta O O O O Ta Ta O O O O O O Ta Ta O O O O Ta Ta O O O O O O Ta Ta O O O O Ta Ta O O O O O O Ta Ta O O O O Ta Ta O O O O O O Ta Ta O O O O Ta Ta O O O O O O Ta Ta O O O O Ta Ta O O O O O O Ta Ta O O O O Ta Ta O O O O O O Ta Ta O O Cu Se Cu Se B Se B Se Cu Se Cu Se B Se B Se Cu Se Cu Se B Se B Se Cu Se Cu Se B Se B Se Cu Se Cu Se B Se B Se Cu Se Cu Se B Se B Se Cu Se Cu Se B Se B Se Cu Se Cu Se B Se B Se Cu Se Cu Se B Se B Se Cu Se Cu Se B Se B Se Cu Se Cu Se B Se B Se Cu Se Cu Se B Se B Se Cu Se Cu Se B Se B Se Cu Se Cu Se B Se B Se", "substrate_atoms": 168, "positions_from_the_learned_potential_A": [[-14.38, 5.14, 6.64], [-9.82, 2.39, 6.64], [-13.44, 3.65, 7.45], [-10.76, 0.89, 7.45], [-12.24, 2.12, 7.46], [-11.96, 4.88, 7.46], [-10.17, 0.99, 9.25], [-14.02, 3.74, 9.25], [-11.81, 2.86, 10.58], [-12.37, 0.11, 10.59], [-10.87, 1.34, 10.98], [-13.32, 4.09, 10.98], [-10.02, 5.05, 11.79], [-14.17, 2.29, 11.79], [-11.75, 1.22, 12.9], [-12.44, 3.98, 12.9], [-10.91, 4.94, 13.72], [-13.28, 2.19, 13.72], [-9.95, 3.41, 14.1], [-14.24, 0.66, 14.1], [-12.55, 2.55, 15.45], [-11.63, 5.3, 15.45], [-14.24, 4.44, 16.79], [-9.95, 1.68, 16.79], [-13.28, 2.91, 17.18], [-10.91, 0.15, 17.18], [-12.44, 1.12, 17.99], [-11.75, 3.88, 17.99], [-14.17, 2.82, 19.09], [-10.04, 0.05, 19.12], [-13.29, 1.0, 19.84], [-10.85, 3.76, 19.93], [-12.4, 4.99, 20.31], [-11.82, 2.23, 20.29], [-10.23, 4.07, 21.69], [-14.12, 1.54, 21.55], [-12.31, 0.01, 23.14], [-11.95, 2.61, 23.25], [-11.0, 4.31, 23.46], [-13.52, 1.58, 23.29], [-9.75, 2.48, 24.8], [-14.7, 0.27, 24.14], [-9.54, 5.14, 6.64], [-4.99, 2.39, 6.64], [-8.6, 3.65, 7.45], [-5.92, 0.89, 7.45], [-7.41, 2.12, 7.46], [-7.12, 4.88, 7.46], [-5.33, 0.99, 9.25], [-9.18, 3.74, 9.25], [-6.98, 2.86, 10.58], [-7.54, 0.11, 10.59], [-6.03, 1.34, 10.98], [-8.48, 4.09, 10.98], [-5.19, 5.05, 11.79], [-9.33, 2.29, 11.79], [-6.91, 1.22, 12.9], [-7.6, 3.98, 12.9], [-6.07, 4.94, 13.72], [-8.44, 2.19, 13.72], [-5.11, 3.41, 14.1], [-9.4, 0.66, 14.1], [-7.72, 2.55, 15.45], [-6.8, 5.3, 15.45], [-9.4, 4.44, 16.79], [-5.11, 1.68, 16.79], [-8.44, 2.91, 17.18], [-6.07, 0.15, 17.18], [-7.6, 1.12, 17.99], [-6.91, 3.88, 17.99], [-9.33, 2.8, 19.12], [-5.19, 0.03, 19.13], [-8.47, 0.99, 19.9], [-6.04, 3.75, 19.92], [-7.56, 4.97, 20.31], [-6.98, 2.22, 20.31], [-5.45, 4.05, 21.73], [-9.18, 1.33, 21.68], [-7.09, 0.3, 23.45], [-7.62, 3.06, 23.37], [-5.99, 4.08, 23.52], [-8.55, 1.38, 23.43], [-5.04, 2.58, 24.17], [-9.63, 5.43, 24.11], [-4.7, 5.14, 6.64], [-0.15, 2.39, 6.64], [-3.76, 3.65, 7.45], [-1.08, 0.89, 7.45], [-2.57, 2.12, 7.46], [-2.28, 4.88, 7.46], [-0.5, 0.99, 9.25], [-4.35, 3.74, 9.25], [-2.14, 2.86, 10.58], [-2.7, 0.11, 10.59], [-1.19, 1.34, 10.98], [-3.64, 4.09, 10.98], [-0.35, 5.05, 11.79], [-4.49, 2.29, 11.79], [-2.07, 1.22, 12.9], [-2.77, 3.98, 12.9], [-1.23, 4.94, 13.72], [-3.61, 2.19, 13.72], [-0.27, 3.41, 14.1], [-4.56, 0.66, 14.1], [-2.88, 2.55, 15.45], [-1.96, 5.3, 15.45], [-4.56, 4.44, 16.79], [-0.27, 1.68, 16.79], [-3.61, 2.91, 17.18], [-1.23, 0.15, 17.18], [-2.77, 1.12, 17.99], [-2.07, 3.88, 17.99], [-4.49, 2.79, 19.14], [-0.35, 0.05, 19.11], [-3.64, 0.99, 19.95], [-1.21, 3.74, 19.89], [-2.69, 4.96, 20.32], [-2.12, 2.2, 20.31], [-0.41, 4.05, 21.62], [-4.28, 1.28, 21.71], [-2.11, 0.23, 23.13], [-2.64, 3.02, 23.2], [-1.19, 4.07, 23.34], [-3.68, 1.29, 23.54], [-0.04, 2.57, 24.06], [-4.63, 5.31, 24.18], [-19.21, 5.14, 6.64], [-14.66, 2.39, 6.64], [-18.28, 3.65, 7.45], [-15.6, 0.89, 7.45], [-17.08, 2.12, 7.46], [-16.8, 4.88, 7.46], [-15.01, 0.99, 9.25], [-18.86, 3.74, 9.25], [-16.65, 2.86, 10.58], [-17.21, 0.11, 10.59], [-15.71, 1.34, 10.98], [-18.16, 4.09, 10.98], [-14.86, 5.05, 11.79], [-19.0, 2.29, 11.79], [-16.58, 1.22, 12.9], [-17.28, 3.98, 12.9], [-15.74, 4.94, 13.72], [-18.12, 2.19, 13.72], [-14.79, 3.41, 14.1], [-19.08, 0.66, 14.1], [-17.39, 2.55, 15.45], [-16.47, 5.3, 15.45], [-19.08, 4.44, 16.79], [-14.79, 1.68, 16.79], [-18.12, 2.91, 17.18], [-15.74, 0.15, 17.18], [-17.28, 1.12, 17.99], [-16.58, 3.88, 17.99], [-19.0, 2.79, 19.1], [-14.86, 0.06, 19.09], [-18.16, 0.99, 19.88], [-15.72, 3.75, 19.85], [-17.22, 4.98, 20.27], [-16.65, 2.25, 20.3], [-15.05, 4.31, 21.62], [-18.75, 1.26, 21.7], [-17.32, 5.18, 23.62], [-16.71, 2.62, 23.12], [-15.62, 4.3, 23.37], [-18.05, 1.47, 23.42], [-14.44, 3.03, 24.17], [-0.55, 4.94, 25.02], [-8.01, 3.22, 43.21], [-9.53, 4.82, 43.76], [-11.4, 3.66, 42.88], [-3.93, 1.63, 43.31], [-5.23, 0.66, 42.3], [-7.15, 1.28, 42.39], [-9.08, 0.18, 42.0], [-10.62, 1.65, 41.61], [-2.89, 2.93, 41.48], [-4.82, 4.64, 41.04], [-6.72, 3.1, 40.81], [-8.74, 4.4, 40.39], [-10.31, 2.98, 40.02], [-12.11, 4.08, 39.69], [-4.24, 0.23, 39.34], [-5.82, 1.64, 38.95], [-7.82, 0.3, 38.65], [-9.69, 1.87, 38.37], [-11.56, 0.3, 38.08], [-3.92, 4.38, 37.8], [-5.51, 3.0, 37.38], [-7.34, 4.07, 37.03], [-9.17, 3.0, 36.7], [-10.76, 4.38, 36.28], [-3.11, 0.3, 35.99], [-4.99, 1.87, 35.71], [-6.86, 0.3, 35.42], [-8.9, 1.62, 35.14], [-10.49, 0.24, 34.72], [-2.64, 4.07, 34.37], [-4.47, 3.0, 34.04], [-6.06, 4.38, 33.62], [-8.09, 3.06, 33.33], [-9.96, 4.62, 33.05], [-11.83, 3.06, 32.76], [-4.19, 1.62, 32.48], [-5.78, 0.24, 32.06], [-7.61, 1.31, 31.71], [-9.44, 0.24, 31.38], [-10.96, 1.63, 30.97], [-3.34, 3.17, 30.77], [-5.22, 4.65, 30.43], [-7.06, 3.03, 30.02], [-9.1, 4.37, 29.77], [-10.66, 2.95, 29.36], [-2.81, 1.32, 29.32], [-4.55, 0.29, 28.82], [-6.16, 1.6, 28.25], [-8.19, 0.24, 27.87], [-10.12, 1.74, 27.7], [-12.06, 0.3, 27.64], [-4.26, 4.45, 27.32], [-5.94, 3.38, 27.35], [-7.44, 4.06, 26.36], [-10.34, 2.8, 25.95], [-11.81, 4.1, 25.94], [-17.69, 0.46, 43.21], [-19.2, 2.07, 43.76], [-1.72, 0.9, 42.88], [-13.61, 4.39, 43.31], [-14.91, 3.42, 42.3], [-16.83, 4.03, 42.39], [-18.76, 2.93, 42.0], [-0.94, 4.41, 41.61], [-12.57, 0.18, 41.48], [-14.49, 1.89, 41.04], [-16.39, 0.34, 40.81], [-18.42, 1.65, 40.39], [-0.63, 0.23, 40.02], [-2.44, 1.32, 39.69], [-13.92, 2.98, 39.34], [-15.5, 4.4, 38.95], [-17.49, 3.06, 38.65], [-0.01, 4.62, 38.37], [-1.88, 3.06, 38.08], [-13.6, 1.62, 37.8], [-15.19, 0.24, 37.38], [-17.02, 1.31, 37.03], [-18.85, 0.24, 36.7], [-1.09, 1.62, 36.28], [-12.79, 3.06, 35.99], [-14.66, 4.62, 35.71], [-16.53, 3.06, 35.42], [-18.57, 4.38, 35.14], [-0.81, 3.0, 34.72], [-12.31, 1.31, 34.37], [-14.14, 0.24, 34.04], [-15.73, 1.62, 33.62], [-17.76, 0.3, 33.33], [-0.28, 1.87, 33.05], [-2.15, 0.3, 32.76], [-13.87, 4.38, 32.48], [-15.46, 3.0, 32.06], [-17.29, 4.07, 31.71], [-19.12, 3.0, 31.38], [-1.28, 4.4, 31.03], [-13.03, 0.37, 30.71], [-14.91, 1.9, 30.39], [-16.74, 0.28, 30.01], [-18.79, 1.65, 29.8], [-1.02, 0.25, 29.46], [-12.49, 4.04, 29.21], [-14.26, 3.03, 28.74], [-15.91, 4.38, 28.18], [-18.0, 3.1, 27.91], [-0.57, 4.63, 27.81], [-2.4, 3.06, 27.75], [-14.01, 1.65, 27.23], [-15.75, 0.64, 27.25], [-17.35, 1.37, 26.4], [-1.07, 0.07, 26.05], [-2.35, 1.52, 25.94]], "relaxed_positions_A": [[-14.38, 5.14, 6.64], [-9.82, 2.39, 6.64], [-13.44, 3.65, 7.45], [-10.76, 0.89, 7.45], [-12.24, 2.12, 7.46], [-11.96, 4.88, 7.46], [-10.17, 0.99, 9.25], [-14.02, 3.74, 9.25], [-11.81, 2.86, 10.58], [-12.37, 0.11, 10.59], [-10.87, 1.34, 10.98], [-13.32, 4.09, 10.98], [-10.02, 5.05, 11.79], [-14.17, 2.29, 11.79], [-11.75, 1.22, 12.9], [-12.44, 3.98, 12.9], [-10.91, 4.94, 13.72], [-13.28, 2.19, 13.72], [-9.95, 3.41, 14.1], [-14.24, 0.66, 14.1], [-12.55, 2.55, 15.45], [-11.63, 5.3, 15.45], [-14.24, 4.44, 16.79], [-9.95, 1.68, 16.79], [-13.28, 2.91, 17.18], [-10.91, 0.15, 17.18], [-12.44, 1.12, 17.99], [-11.75, 3.88, 17.99], [-14.17, 2.82, 19.08], [-10.04, 0.05, 19.11], [-13.3, 1.01, 19.86], [-10.84, 3.77, 19.94], [-12.38, 5.0, 20.31], [-11.82, 2.24, 20.28], [-10.19, 4.04, 21.68], [-14.12, 1.5, 21.55], [-12.29, -0.03, 23.11], [-11.95, 2.59, 23.2], [-10.98, 4.29, 23.46], [-13.5, 1.55, 23.29], [-9.78, 2.56, 24.74], [-14.68, 0.22, 24.13], [-9.54, 5.14, 6.64], [-4.99, 2.39, 6.64], [-8.6, 3.65, 7.45], [-5.92, 0.89, 7.45], [-7.41, 2.12, 7.46], [-7.12, 4.88, 7.46], [-5.33, 0.99, 9.25], [-9.18, 3.74, 9.25], [-6.98, 2.86, 10.58], [-7.54, 0.11, 10.59], [-6.03, 1.34, 10.98], [-8.48, 4.09, 10.98], [-5.19, 5.05, 11.79], [-9.33, 2.29, 11.79], [-6.91, 1.22, 12.9], [-7.6, 3.98, 12.9], [-6.07, 4.94, 13.72], [-8.44, 2.19, 13.72], [-5.11, 3.41, 14.1], [-9.4, 0.66, 14.1], [-7.72, 2.55, 15.45], [-6.8, 5.3, 15.45], [-9.4, 4.44, 16.79], [-5.11, 1.68, 16.79], [-8.44, 2.91, 17.18], [-6.07, 0.15, 17.18], [-7.6, 1.12, 17.99], [-6.91, 3.88, 17.99], [-9.33, 2.8, 19.11], [-5.19, 0.04, 19.13], [-8.48, 1.02, 19.91], [-6.02, 3.78, 19.96], [-7.55, 4.99, 20.29], [-6.99, 2.24, 20.31], [-5.46, 4.08, 21.75], [-9.21, 1.32, 21.67], [-7.12, 0.31, 23.44], [-7.64, 3.07, 23.3], [-6.01, 4.1, 23.59], [-8.57, 1.41, 23.43], [-5.04, 2.6, 24.17], [-9.67, 5.47, 24.12], [-4.7, 5.14, 6.64], [-0.15, 2.39, 6.64], [-3.76, 3.65, 7.45], [-1.08, 0.89, 7.45], [-2.57, 2.12, 7.46], [-2.28, 4.88, 7.46], [-0.5, 0.99, 9.25], [-4.35, 3.74, 9.25], [-2.14, 2.86, 10.58], [-2.7, 0.11, 10.59], [-1.19, 1.34, 10.98], [-3.64, 4.09, 10.98], [-0.35, 5.05, 11.79], [-4.49, 2.29, 11.79], [-2.07, 1.22, 12.9], [-2.77, 3.98, 12.9], [-1.23, 4.94, 13.72], [-3.61, 2.19, 13.72], [-0.27, 3.41, 14.1], [-4.56, 0.66, 14.1], [-2.88, 2.55, 15.45], [-1.96, 5.3, 15.45], [-4.56, 4.44, 16.79], [-0.27, 1.68, 16.79], [-3.61, 2.91, 17.18], [-1.23, 0.15, 17.18], [-2.77, 1.12, 17.99], [-2.07, 3.88, 17.99], [-4.49, 2.81, 19.13], [-0.35, 0.06, 19.11], [-3.65, 1.02, 19.96], [-1.21, 3.77, 19.9], [-2.69, 4.98, 20.31], [-2.11, 2.22, 20.3], [-0.38, 4.06, 21.6], [-4.3, 1.33, 21.69], [-2.14, 0.23, 23.06], [-2.61, 3.04, 23.18], [-1.16, 4.1, 23.31], [-3.66, 1.32, 23.54], [-0.04, 2.62, 24.07], [-4.64, 5.35, 24.15], [-19.21, 5.14, 6.64], [-14.66, 2.39, 6.64], [-18.28, 3.65, 7.45], [-15.6, 0.89, 7.45], [-17.08, 2.12, 7.46], [-16.8, 4.88, 7.46], [-15.01, 0.99, 9.25], [-18.86, 3.74, 9.25], [-16.65, 2.86, 10.58], [-17.21, 0.11, 10.59], [-15.71, 1.34, 10.98], [-18.16, 4.09, 10.98], [-14.86, 5.05, 11.79], [-19.0, 2.29, 11.79], [-16.58, 1.22, 12.9], [-17.28, 3.98, 12.9], [-15.74, 4.94, 13.72], [-18.12, 2.19, 13.72], [-14.79, 3.41, 14.1], [-19.08, 0.66, 14.1], [-17.39, 2.55, 15.45], [-16.47, 5.3, 15.45], [-19.08, 4.44, 16.79], [-14.79, 1.68, 16.79], [-18.12, 2.91, 17.18], [-15.74, 0.15, 17.18], [-17.28, 1.12, 17.99], [-16.58, 3.88, 17.99], [-18.99, 2.8, 19.1], [-14.85, 0.06, 19.08], [-18.19, 1.02, 19.95], [-15.72, 3.77, 19.87], [-17.21, 5.0, 20.26], [-16.66, 2.26, 20.3], [-15.03, 4.27, 21.62], [-18.74, 1.23, 21.75], [-17.31, 5.15, 23.58], [-16.72, 2.57, 23.12], [-15.62, 4.26, 23.38], [-18.06, 1.44, 23.54], [-14.44, 2.98, 24.16], [-0.44, 5.12, 24.89], [-7.98, 3.24, 43.16], [-9.49, 4.85, 43.7], [-11.37, 3.68, 42.82], [-3.9, 1.66, 43.26], [-5.2, 0.68, 42.24], [-7.12, 1.3, 42.33], [-9.05, 0.2, 41.95], [-10.58, 1.67, 41.55], [-2.86, 2.95, 41.43], [-4.78, 4.66, 40.99], [-6.68, 3.12, 40.75], [-8.71, 4.42, 40.34], [-10.28, 3.0, 39.97], [-12.08, 4.1, 39.63], [-4.21, 0.25, 39.29], [-5.79, 1.66, 38.89], [-7.78, 0.32, 38.6], [-9.65, 1.89, 38.31], [-11.53, 0.33, 38.03], [-3.89, 4.4, 37.74], [-5.48, 3.02, 37.32], [-7.31, 4.09, 36.98], [-9.14, 3.02, 36.64], [-10.73, 4.4, 36.22], [-3.08, 0.32, 35.94], [-4.95, 1.89, 35.65], [-6.82, 0.33, 35.37], [-8.86, 1.64, 35.08], [-10.45, 0.26, 34.66], [-2.6, 4.09, 34.32], [-4.43, 3.02, 33.98], [-6.02, 4.4, 33.56], [-8.05, 3.08, 33.28], [-9.92, 4.64, 32.99], [-11.8, 3.08, 32.71], [-4.16, 1.64, 32.42], [-5.75, 0.26, 32.0], [-7.58, 1.33, 31.66], [-9.41, 0.26, 31.32], [-10.93, 1.65, 30.91], [-3.3, 3.22, 30.73], [-5.2, 4.66, 30.38], [-7.02, 3.02, 29.92], [-9.07, 4.38, 29.69], [-10.63, 2.96, 29.3], [-2.77, 1.33, 29.28], [-4.52, 0.29, 28.79], [-6.13, 1.58, 28.19], [-8.16, 0.24, 27.77], [-10.11, 1.74, 27.63], [-12.08, 0.33, 27.59], [-4.26, 4.45, 27.27], [-5.93, 3.37, 27.34], [-7.41, 4.01, 26.26], [-10.37, 2.83, 25.91], [-11.87, 4.09, 25.9], [-17.65, 0.48, 43.16], [-19.17, 2.09, 43.7], [-1.69, 0.92, 42.82], [-13.58, 4.41, 43.26], [-14.87, 3.44, 42.24], [-16.79, 4.05, 42.33], [-18.73, 2.96, 41.95], [-0.91, 4.43, 41.55], [-12.54, 0.2, 41.43], [-14.46, 1.91, 40.99], [-16.36, 0.36, 40.75], [-18.38, 1.67, 40.34], [-0.6, 0.25, 39.97], [-2.4, 1.34, 39.63], [-13.88, 3.01, 39.29], [-15.46, 4.42, 38.89], [-17.46, 3.08, 38.6], [0.02, 4.64, 38.31], [-1.85, 3.08, 38.03], [-13.56, 1.64, 37.74], [-15.15, 0.26, 37.32], [-16.98, 1.33, 36.98], [-18.81, 0.26, 36.64], [-1.05, 1.64, 36.22], [-12.76, 3.08, 35.94], [-14.63, 4.64, 35.65], [-16.5, 3.08, 35.37], [-18.54, 4.4, 35.08], [-0.78, 3.02, 34.66], [-12.28, 1.33, 34.32], [-14.11, 0.26, 33.98], [-15.7, 1.64, 33.56], [-17.73, 0.32, 33.28], [-0.25, 1.89, 32.99], [-2.12, 0.33, 32.71], [-13.83, 4.4, 32.42], [-15.42, 3.02, 32.0], [-17.25, 4.09, 31.66], [-19.08, 3.02, 31.32], [-1.23, 4.42, 30.96], [-12.99, 0.41, 30.68], [-14.89, 1.91, 30.33], [-16.73, 0.26, 29.92], [-18.75, 1.66, 29.72], [-0.99, 0.26, 29.37], [-12.45, 4.05, 29.17], [-14.22, 3.03, 28.71], [-15.89, 4.37, 28.11], [-17.99, 3.14, 27.85], [-0.55, 4.64, 27.7], [-2.39, 3.09, 27.72], [-14.02, 1.67, 27.16], [-15.75, 0.63, 27.2], [-17.34, 1.4, 26.32], [-1.01, 0.14, 25.97], [-2.4, 1.5, 25.91]], "largest_force_eV_per_A": 0.078}, "notes_on_the_results": {"warnings": ["In the slab of CuBSe₂, the elements' potentials have shifted from the bulk's by amounts that differ by 0.48 eV, and their mean places its edges.", "The joined cell has rearranged, moving an atom of O in Ta₂O₅ by 1.2 Å, and another search could end elsewhere.", "The crystals have begun to react or mix, and the values include that. These atoms have lost at least half of their shortest bonds to their own crystal, and are bonded to the other: 1 O of Ta₂O₅ (from Ta to B)."]}, "run_times": ["structure search with the learned potential PET-MAD and D3 (280 atoms): 822 s on 16 vCPUs (AMD EPYC).", "r²SCAN+rVV10 potentials and edges of a bulk crystal in our DFT code, 2 runs (8 to 14 atoms): 9 s each on 16 vCPUs (AMD EPYC, Intel Xeon).", "HSE06 band edges of a bulk crystal in our DFT code, 2 runs (8 to 14 atoms): 10 to 15 s each on 16 vCPUs (AMD EPYC).", "r²SCAN+rVV10 relaxation of a slab in our DFT code, 2 runs (280 atoms): 2,326 to 4,210 s each on 60 vCPUs (Intel Xeon).", "r²SCAN+rVV10 single point of a slab in our DFT code, 2 runs (280 atoms): 570 to 694 s each on 60 vCPUs (Intel Xeon).", "r²SCAN+rVV10 relaxation of a slab in our DFT code, 3 runs (112 to 168 atoms): 295 to 361 s each on 16 vCPUs (Intel Xeon).", "r²SCAN+rVV10 single point of a slab in our DFT code, 3 runs (112 to 168 atoms): 118 to 277 s each on 16 vCPUs (Intel Xeon)."]}